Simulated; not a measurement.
{"property": "local vibrational modes of a defect", "host": "wurtzite GaN", "formula": "GaN", "defect": "B on a site of Ga paired with Cd on a site of Ga", "symbol": "B_Ga–Cd_Ga", "charge": "-1", "space_group_of_the_host": "P6_3mc", "series": ["Local modes of B on a site of Ga paired with another defect, in wurtzite GaN", "Local modes of B_Ga–Cd_Ga in wurtzite GaN, by charge", "Local modes of B_Ga–Cd_Ga(-1) across hosts"], "method": "Every value is calculated by DFT, and not measured, in the plane-wave PAW program VASP 6.6.1, and is in the meta-GGA r²SCAN unless it's under another method's name. The cell has 72 sites, on the lattice of r²SCAN in our DFT code, with one mean-value k-point, a cutoff of 500 eV and the PAW files B_GW, Cd_GW, Ga_d_GW and N_GW_new. Its charge has a uniform background, and its forces no correction for that. Each run began with a rough one in PBEsol, from neutral atoms, whose mismatch in charge can set off a BRMIX warning there. The form and spin that it starts from were the lowest at this charge in HSE06, in a search of many sites, shapes and spins in our DFT code, on an earlier build, in which this charge is stable for some Fermi levels. That leaves out states whose carrier spreads into the host's bands. Such a search misses a lower form in about 4% of cases. r²SCAN relaxed that start, and moved the light atom (B#1) by ±0.02 Å along three axes. The other force constants began as the perfect supercell's in r²SCAN, with guessed springs for new bonds. Those that a local mode needs were then calculated, by further moves along it, until at least 95% of it lay along calculated moves. That analysis is by our own code. To compare methods, the screened hybrid HSE06 and the GGAs PBEsol and RPBE were each set to relax the defect in that cell, and to move it there along the highest of those modes, up to three (only the highest of a degenerate set), allowing for a small change in their shape. All keep that one lattice. Each method's own would change its values. There is no dispersion term, spin–orbit coupling, temperature or zero-point expansion of the lattice.", "lab_check": "For modes of heavier atoms, r²SCAN passed a check against 45 measured lines in semiconductors, with none in an oxide. It found no mode for one. Its harmonic values of the rest were 2.0% off on average and 9% at worst, and its changes between defects in one host were 8% off, with the right sign in 269 of the 270 that were over 3%. HSE06 was about 2% off, and PBEsol and RPBE 3 to 4% too low. Over both H and heavier atoms, 45 isotope shifts were 4.6% off. Most of the measured lines were read in abstracts, reviews and tables, and no mode in a gap of the host's bands was among them.", "known_error": "In 95 defects in oxides, nitrides and other crystals with wide gaps, a cell of about twice this size changed local modes by 0.5% on average and 2.6% at most, but for one that relaxed otherwise. A 2×2×2 k-mesh changed those of about 120 defects by 0.2% on average and 3% at most. Harder PAW files at 950 eV changed 115 defects' modes by 0.5% on average and 7% at most. Moving every atom changed three defects' by at most 0.2%. A mode near a band's edge can count as local in one cell and not in another, and one can be missed if it's weakly localised, above all in a gap, or if it lies mostly on a displaced neighbour. Under 1,000 cm⁻¹ HSE06's values, which come from its forces, are now and then rough. ", "definitions": "A local mode here lies outside the perfect crystal's phonon bands (over 1% above their top, or in a gap and 2.5% clear of them), and has at least 30% of its kinetic energy on the light atoms and their neighbours. The defect's other atoms may have modes of their own, which are given apart, and only where they were calculated and lie over 2% above the bands. The point group is that of the atoms within about 3 Å of the defect, to 0.05 Å. Modes that it makes degenerate are given as one, at their mean, since the cell's shape and its k-points can split them, and can lower the point group too. Wavenumbers are harmonic unless they're called anharmonic, and are for each element's commonest isotope. Whether a mode shows in infrared absorption or Raman scattering isn't calculated. A light atom's force constants and own wavenumbers are with every other atom held, along its three principal axes, and aren't lines of a spectrum. Its quartiles are those of the wavenumbers among which its kinetic energy along that axis is shared once all atoms move. Inside the host's bands these are rough, since they rest mostly on the perfect crystal's force constants, and are no sharp lines. A small v is a vacancy.", "structure_in_r²SCAN": {"shape": "One B lies on a 4-fold site of Ga, with 4 N at 1.57 to 1.71 Å. One Cd lies on a 4-fold site of Ga, with 4 N at 2.18 to 2.21 Å. Those two atoms are 3.16 Å apart.", "point_group": "C1", "atoms_Å": {"B#1": "0.000 0.000 0.000", "N#2": "-0.116 1.458 -0.579", "N#3": "-1.325 -0.840 -0.517", "N#4": "1.407 -0.778 -0.525", "N#5": "0.045 0.011 1.713", "Cd#6": "1.594 2.724 0.017", "N#7": "0.060 -0.013 -3.248", "N#8": "3.422 1.758 -0.684", "N#9": "1.659 2.769 2.198"}, "largest_force_left_eV/Å": 0.006}, "electrons_in_r²SCAN": {"net_spin_μB": 0, "least_gap_within_one_spin_at_the_k_point_eV": 3.3, "energies_of_other_net_spins_above_it_unrelaxed_eV": {"2 μB": 3.3}}, "top_of_the_host's_phonon_bands_in_r²SCAN": "742 cm⁻¹, from the force constants of a perfect cell of 156 sites. Those lack the long-range field of the longest longitudinal optical waves, which may lie higher, or in a gap. Without that field a gap among the optical bands can also close, and a mode in it then isn't listed.", "local_modes": [{"r²SCAN_wavenumber_cm⁻¹": 836, "degeneracy": 1, "lies": "13% above the host's phonon bands", "motion": "It mainly stretches N#2–B#1.", "shares_of_its_kinetic_energy": {"B#1": 0.52, "N#2": 0.27, "N#5": 0.04, "N#4": 0.04, "N#3": 0.04}, "moves_for_a_longest_of_1": {"B#1": "0.01 -0.95 0.32", "N#2": "-0.07 0.60 -0.23", "N#3": "-0.15 0.12 -0.13", "N#4": "0.16 0.11 -0.13", "N#5": "0.00 0.22 0.13", "N#7": "-0.01 0.08 -0.01", "N#8": "-0.02 0.04 -0.02"}, "changes_of_bonds_with_those_moves": {"B#1–N#2": 1.64, "B#1–N#3": -0.28, "B#1–N#4": -0.22, "B#1–N#5": -0.19}, "direction_of_B#1's_move": "71° from the c axis", "isotopes_in_r²SCAN": [{"change": "¹⁰B in place of ¹¹B at B#1", "wavenumber_cm⁻¹": 858, "shift_cm⁻¹": 22.2}, {"change": "¹⁵N in place of ¹⁴N at N#2", "wavenumber_cm⁻¹": 829, "shift_cm⁻¹": -6.9}], "by_method_cm⁻¹": {"r²SCAN": 836, "HSE06": 851, "PBEsol": 828, "RPBE": 842}, "methods'_range_as_%_of_their_mean": 2.8}, {"r²SCAN_wavenumber_cm⁻¹": 766, "degeneracy": 1, "lies": "3% above the host's phonon bands, but so near them that the longest longitudinal optical waves, which the cell lacks, may reach it", "shares_of_its_kinetic_energy": {"B#1": 0.24, "N#2": 0.2, "N#3": 0.11, "N#7": 0.1, "N#8": 0.07, "N#4": 0.06, "N#5": 0.05}, "moves_for_a_longest_of_1": {"B#1": "-0.65 0.13 0.75", "N#2": "0.45 -0.36 -0.57", "N#3": "0.35 -0.02 -0.48", "N#4": "-0.14 0.27 -0.30", "N#5": "0.37 -0.09 0.07", "N#7": "0.12 -0.01 0.54", "N#8": "-0.29 -0.39 -0.06", "N#9": "0.15 0.08 -0.01"}, "changes_of_bonds_with_those_moves": {"B#1–N#3": -0.34, "B#1–N#4": 0.68, "B#1–N#5": -0.65}, "direction_of_B#1's_move": "41° from the c axis", "isotopes_in_r²SCAN": [{"change": "¹⁰B in place of ¹¹B at B#1", "wavenumber_cm⁻¹": 777, "shift_cm⁻¹": 10.1}], "by_method_cm⁻¹": {"r²SCAN": 766, "HSE06": 776, "PBEsol": 746, "RPBE": 756}, "methods'_range_as_%_of_their_mean": 3.9}, {"r²SCAN_wavenumber_cm⁻¹": 757, "degeneracy": 1, "lies": "2% above the host's phonon bands, but so near them that the longest longitudinal optical waves, which the cell lacks, may reach it", "shares_of_its_kinetic_energy": {"B#1": 0.21, "N#9": 0.14, "N#5": 0.09, "N#2": 0.08, "N#4": 0.08, "N#8": 0.08, "N#3": 0.05}, "moves_for_a_longest_of_1": {"B#1": "0.66 0.50 0.56", "N#2": "-0.21 0.23 -0.46", "N#3": "-0.19 -0.31 -0.22", "N#4": "-0.14 -0.39 -0.37", "N#5": "-0.38 -0.35 0.26", "N#7": "-0.15 -0.12 0.10", "N#8": "0.30 0.44 -0.07", "N#9": "0.28 0.67 0.08"}, "changes_of_bonds_with_those_moves": {"B#1–N#2": 0.18, "B#1–N#3": 1.34, "B#1–N#5": -0.33}, "direction_of_B#1's_move": "56° from the c axis", "isotopes_in_r²SCAN": [{"change": "¹⁰B in place of ¹¹B at B#1", "wavenumber_cm⁻¹": 766, "shift_cm⁻¹": 9.4}], "by_method_cm⁻¹": {"r²SCAN": 757, "HSE06": 769, "PBEsol": 740, "RPBE": 750}, "methods'_range_as_%_of_their_mean": 3.8}, {"r²SCAN_wavenumber_cm⁻¹": 495, "degeneracy": 1, "lies": "in the gap between the host's phonon bands, from 342 to 538 cm⁻¹", "shares_of_its_kinetic_energy": {"N#5": 0.37, "B#1": 0.26, "N#4": 0.18}, "moves_for_a_longest_of_1": {"B#1": "0.31 -0.23 -0.86", "N#2": "0.12 0.00 -0.08", "N#3": "0.17 0.05 -0.05", "N#4": "-0.65 0.24 0.09", "N#5": "0.13 0.02 0.99", "N#7": "0.03 -0.01 0.05", "N#8": "-0.07 0.03 0.05", "N#9": "0.00 0.02 0.08"}, "changes_of_bonds_with_those_moves": {"B#1–N#3": -0.28, "B#1–N#4": -1.32, "B#1–N#5": 1.85}, "direction_of_B#1's_move": "24° from the c axis", "isotopes_in_r²SCAN": [{"change": "¹⁰B in place of ¹¹B at B#1", "wavenumber_cm⁻¹": 502, "shift_cm⁻¹": 6.8}, {"change": "¹⁵N in place of ¹⁴N at N#5", "wavenumber_cm⁻¹": 489, "shift_cm⁻¹": -6.2}]}, {"r²SCAN_wavenumber_cm⁻¹": 469, "degeneracy": 1, "lies": "in the gap between the host's phonon bands, from 342 to 538 cm⁻¹", "shares_of_its_kinetic_energy": {"B#1": 0.21, "N#2": 0.2, "N#4": 0.14, "N#5": 0.13, "N#3": 0.1}, "moves_for_a_longest_of_1": {"B#1": "0.34 -0.87 0.34", "N#2": "0.13 -0.77 0.34", "N#3": "0.24 -0.55 0.18", "N#4": "0.33 -0.60 0.18", "N#5": "0.22 -0.59 0.30", "N#8": "0.04 -0.07 -0.03", "N#9": "-0.02 -0.05 0.13"}, "changes_of_bonds_with_those_moves": {"B#1–N#2": 0.12}, "direction_of_B#1's_move": "70° from the c axis", "isotopes_in_r²SCAN": [{"change": "¹⁰B in place of ¹¹B at B#1", "wavenumber_cm⁻¹": 474, "shift_cm⁻¹": 4.3}]}, {"r²SCAN_wavenumber_cm⁻¹": 463, "degeneracy": 1, "lies": "in the gap between the host's phonon bands, from 342 to 538 cm⁻¹", "shares_of_its_kinetic_energy": {"B#1": 0.28, "N#4": 0.14, "N#3": 0.14, "N#5": 0.14, "N#2": 0.09}, "moves_for_a_longest_of_1": {"B#1": "0.53 -0.16 -0.83", "N#2": "0.27 -0.01 -0.44", "N#3": "0.38 -0.10 -0.50", "N#4": "0.39 -0.08 -0.50", "N#5": "0.27 -0.13 -0.55", "N#7": "0.02 -0.01 -0.09", "N#8": "0.04 -0.04 0.00", "N#9": "0.01 0.02 -0.06"}, "changes_of_bonds_with_those_moves": {"B#1–N#4": -0.26, "B#1–N#5": 0.27}, "direction_of_B#1's_move": "34° from the c axis", "isotopes_in_r²SCAN": [{"change": "¹⁰B in place of ¹¹B at B#1", "wavenumber_cm⁻¹": 468, "shift_cm⁻¹": 4.8}]}, {"r²SCAN_wavenumber_cm⁻¹": 443, "degeneracy": 1, "lies": "in the gap between the host's phonon bands, from 342 to 538 cm⁻¹", "shares_of_its_kinetic_energy": {"N#2": 0.24, "B#1": 0.22, "N#3": 0.16, "N#4": 0.13, "N#5": 0.07}, "moves_for_a_longest_of_1": {"B#1": "0.75 0.48 0.47", "N#2": "0.72 0.46 0.36", "N#3": "0.62 0.36 0.27", "N#4": "0.58 0.28 0.26", "N#5": "0.34 0.25 0.27", "Cd#6": "-0.07 -0.05 -0.03", "N#8": "0.11 -0.01 -0.02", "N#9": "0.00 0.04 0.19"}, "changes_of_bonds_with_those_moves": {"B#1–N#3": 0.22, "B#1–N#5": -0.21}, "direction_of_B#1's_move": "62° from the c axis", "isotopes_in_r²SCAN": [{"change": "¹⁰B in place of ¹¹B at B#1", "wavenumber_cm⁻¹": 447, "shift_cm⁻¹": 4.1}]}], "light_atoms_in_r²SCAN": [{"atom": "B#1", "neighbours_Å": {"N#2": 1.573, "N#3": 1.652, "N#4": 1.691, "N#5": 1.713}, "principal_axes": [{"axis": "-0.08 -0.96 0.27", "force_constant_eV/Å²": 20.6, "own_wavenumber_cm⁻¹": 713, "quartiles_cm⁻¹": [470, 840, 840]}, {"axis": "0.98 -0.03 0.18", "force_constant_eV/Å²": 14.7, "own_wavenumber_cm⁻¹": 603, "quartiles_cm⁻¹": [470, 570, 740]}, {"axis": "-0.17 0.28 0.95", "force_constant_eV/Å²": 13.4, "own_wavenumber_cm⁻¹": 576, "quartiles_cm⁻¹": [460, 500, 720]}]}], "bonds_by_method_Å": {"B#1–N#2": {"r²SCAN": 1.573, "HSE06": 1.577, "PBEsol": 1.58, "RPBE": 1.575}}, "host_crystal": {"primitive_cell_Å": ["3.1839 0.0000 0.0000", "-1.5920 2.7574 0.0000", "0.0000 0.0000 5.1846"], "supercell_matrices": {"72 sites": [[-2, 1, 1], [2, -1, 1], [3, 3, 1]]}}, "run_times": ["r²SCAN relaxation, force constants and local modes, in VASP, in the small cell (72 atoms): 8,284 s on 16 vCPUs (AMD EPYC).", "HSE06 relaxation and displacements, in VASP, in the small cell (72 atoms): 3,717 s on 32 vCPUs (AMD EPYC).", "PBEsol relaxation and displacements, in VASP, in the small cell (72 atoms): 417 s on 16 vCPUs (Intel Xeon).", "RPBE relaxation and displacements, in VASP, in the small cell (72 atoms): 761 s on 16 vCPUs (AMD EPYC).", "r²SCAN single point at another spin, in VASP, in the small cell (72 atoms): 175 s on 16 vCPUs (AMD EPYC)."]}